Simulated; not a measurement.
{"series": "Guests in Ti₃SiC₂, between the sites", "what_changes": "the guest", "about": "These values are gathered from the members' own records, and the series may have further members that aren't given here. A pair of members is compared in the methods that have both. The methods disagree on it if two put it in opposite orders, each by more than any stated margin, and it's otherwise too close to tell if one is within that margin. Signs are counted likewise. A percentage is null where the mean size is within the margin. Agreement between methods doesn't show that they're right.", "quantities": [{"quantity": "the solution energy from the guest's element, in eV", "methods_and_checks": ["Calculated in the DFT code at 0 K, at r²SCAN's structures, which began from a learned potential's search. The other methods are single points. These solution energies haven't been checked against measurements."], "members": [{"member": "Li", "r²SCAN": 1.27, "PBEsol": 1.31, "RPBE": 1.28, "optB86b-vdW": 1.34}, {"member": "Be", "r²SCAN": 0.37, "PBEsol": 0.39, "RPBE": 0.4, "optB86b-vdW": 0.43}, {"member": "Na", "note": "In its lowest form the guest has taken a host atom's site, and pushed that atom out.", "r²SCAN": 3.69, "PBEsol": 3.89, "RPBE": 3.76, "optB86b-vdW": 3.93}, {"member": "Mg", "note": "In its lowest form the guest has taken a host atom's site, and pushed that atom out. Its own record lists a doubt.", "r²SCAN": 2.44, "PBEsol": 2.59, "RPBE": 2.45, "optB86b-vdW": 2.67}, {"member": "Al", "note": "In its lowest form the guest has taken a host atom's site, and pushed that atom out. Its own record lists a doubt.", "r²SCAN": 1.43, "PBEsol": 1.52, "RPBE": 1.47, "optB86b-vdW": 1.62}, {"member": "V", "r²SCAN": 1.88, "PBEsol": 2.09, "RPBE": 1.96, "optB86b-vdW": 2.12}, {"member": "Cr", "r²SCAN": 2.02, "PBEsol": 2.01, "RPBE": 1.88, "optB86b-vdW": 2.02}, {"member": "Mn", "r²SCAN": 1.38, "PBEsol": 1.34, "RPBE": 1.27, "optB86b-vdW": 1.37}, {"member": "Fe", "r²SCAN": 1.07, "PBEsol": 0.89, "RPBE": 0.91, "optB86b-vdW": 0.96}, {"member": "Co", "r²SCAN": 0.55, "PBEsol": 0.48, "RPBE": 0.48, "optB86b-vdW": 0.53}, {"member": "Cu", "r²SCAN": 0.68, "PBEsol": 0.73, "RPBE": 0.78, "optB86b-vdW": 0.84}, {"member": "Zn", "r²SCAN": 1.19, "PBEsol": 1.28, "RPBE": 1.35, "optB86b-vdW": 1.41}, {"member": "Ga", "note": "In its lowest form the guest has taken a host atom's site, and pushed that atom out.", "r²SCAN": 1.06, "PBEsol": 1.1, "RPBE": 1.14, "optB86b-vdW": 1.26}, {"member": "Ge", "note": "In its lowest form the guest has taken a host atom's site, and pushed that atom out.", "r²SCAN": 1.02, "PBEsol": 0.9, "RPBE": 1.07, "optB86b-vdW": 1.1}, {"member": "Nb", "note": "In its lowest form the guest has taken a host atom's site, and pushed that atom out. Its own record lists a doubt.", "r²SCAN": 2.51, "PBEsol": 2.54, "RPBE": 2.47, "optB86b-vdW": 2.64}, {"member": "Mo", "r²SCAN": 2.09, "PBEsol": 2.27, "RPBE": 2.11, "optB86b-vdW": 2.3}, {"member": "Ru", "r²SCAN": 0.5, "PBEsol": 0.85, "RPBE": 0.67, "optB86b-vdW": 0.88}, {"member": "Rh", "r²SCAN": -0.06, "PBEsol": 0.23, "RPBE": 0.1, "optB86b-vdW": 0.29}, {"member": "Pd", "r²SCAN": 0.38, "PBEsol": 0.51, "RPBE": 0.48, "optB86b-vdW": 0.62}, {"member": "Ag", "r²SCAN": 2.18, "PBEsol": 2.15, "RPBE": 2.22, "optB86b-vdW": 2.3}, {"member": "Cd", "note": "In its lowest form the guest has taken a host atom's site, and pushed that atom out.", "r²SCAN": 2.32, "PBEsol": 2.36, "RPBE": 2.4, "optB86b-vdW": 2.49}, {"member": "In", "note": "In its lowest form the guest has taken a host atom's site, and pushed that atom out.", "r²SCAN": 1.82, "PBEsol": 1.89, "RPBE": 2.01, "optB86b-vdW": 2.08}, {"member": "Sn", "note": "In its lowest form the guest has taken a host atom's site, and pushed that atom out.", "r²SCAN": 1.5, "PBEsol": 1.48, "RPBE": 1.61, "optB86b-vdW": 1.7}, {"member": "Sb", "note": "In its lowest form the guest has taken a host atom's site, and pushed that atom out.", "r²SCAN": 1.45, "PBEsol": 1.32, "RPBE": 1.54, "optB86b-vdW": 1.57}, {"member": "Ta", "note": "In its lowest form the guest has taken a host atom's site, and pushed that atom out.", "r²SCAN": 2.44, "PBEsol": 2.46, "RPBE": 2.41, "optB86b-vdW": 2.58}, {"member": "W", "r²SCAN": 2.65, "PBEsol": 2.82, "RPBE": 2.65, "optB86b-vdW": 2.83}, {"member": "Re", "r²SCAN": 1.56, "PBEsol": 1.93, "RPBE": 1.72, "optB86b-vdW": 1.93}, {"member": "Os", "r²SCAN": 0.86, "PBEsol": 1.29, "RPBE": 1.07, "optB86b-vdW": 1.29}, {"member": "Ir", "r²SCAN": -0.05, "PBEsol": 0.36, "RPBE": 0.18, "optB86b-vdW": 0.4}, {"member": "Pt", "r²SCAN": -0.16, "PBEsol": 0.14, "RPBE": 0.03, "optB86b-vdW": 0.21}, {"member": "Au", "r²SCAN": 1.33, "PBEsol": 1.4, "RPBE": 1.4, "optB86b-vdW": 1.54}], "agreement": {"margin": 0.05, "PBEsol against r²SCAN": {"on_each_member's_sign": {"agree": 28, "disagree": 2, "too_close_to_tell": 1}, "on_each_pair's_order": {"agree": 431, "disagree": 7, "too_close_to_tell": 27}, "mean_difference": 0.102, "mean_absolute_difference_as_percent_of_the_mean_size": 9.9, "mean_absolute_difference_in_changes_between_members_as_percent_of_their_mean_size": 17.4}, "RPBE against r²SCAN": {"on_each_member's_sign": {"agree": 28, "disagree": 1, "too_close_to_tell": 2}, "on_each_pair's_order": {"agree": 441, "disagree": 5, "too_close_to_tell": 19}, "mean_difference": 0.0613, "mean_absolute_difference_as_percent_of_the_mean_size": 6.8, "mean_absolute_difference_in_changes_between_members_as_percent_of_their_mean_size": 11.0}, "optB86b-vdW against r²SCAN": {"on_each_member's_sign": {"agree": 28, "disagree": 2, "too_close_to_tell": 1}, "on_each_pair's_order": {"agree": 438, "disagree": 6, "too_close_to_tell": 21}, "mean_difference": 0.19, "mean_absolute_difference_as_percent_of_the_mean_size": 14.0, "mean_absolute_difference_in_changes_between_members_as_percent_of_their_mean_size": 14.7}}}, {"quantity": "the migration barrier as an interstitial, along the easiest direction, in eV", "methods_and_checks": ["Calculated in the DFT code at 0 K, at r²SCAN's structures, which began from a learned potential's search. The other methods are single points. Interstitials' barriers in compounds haven't been checked against measurements."], "members": [{"member": "Li", "r²SCAN": 0.3, "PBEsol": 0.35, "RPBE": 0.3, "optB86b-vdW": 0.36}, {"member": "Be", "r²SCAN": 0.86, "PBEsol": 0.9, "RPBE": 0.83, "optB86b-vdW": 0.9}, {"member": "Na", "note": "In its lowest form the guest has taken a host atom's site, and pushed that atom out.", "r²SCAN": 0.24, "PBEsol": 0.22, "RPBE": 0.25, "optB86b-vdW": 0.17}, {"member": "Mg", "note": "In its lowest form the guest has taken a host atom's site, and pushed that atom out. Its own record lists a doubt.", "r²SCAN": 0.22, "PBEsol": 0.16, "RPBE": 0.18, "optB86b-vdW": 0.1}, {"member": "Al", "note": "In its lowest form the guest has taken a host atom's site, and pushed that atom out. Its own record lists a doubt.", "r²SCAN": 0.11, "PBEsol": 0.11, "RPBE": 0.1, "optB86b-vdW": 0.1}, {"member": "V", "r²SCAN": 0.88, "PBEsol": 0.91, "RPBE": 0.88, "optB86b-vdW": 0.87}, {"member": "Cr", "r²SCAN": 0.64, "PBEsol": 1.08, "RPBE": 0.85, "optB86b-vdW": 1.06}, {"member": "Mn", "r²SCAN": 0.57, "PBEsol": 0.89, "RPBE": 0.71, "optB86b-vdW": 0.87}, {"member": "Fe", "r²SCAN": 0.63, "PBEsol": 0.58, "RPBE": 0.55, "optB86b-vdW": 0.57}, {"member": "Co", "r²SCAN": 0.36, "PBEsol": 0.33, "RPBE": 0.3, "optB86b-vdW": 0.3}, {"member": "Cu", "r²SCAN": 0.38, "PBEsol": 0.44, "RPBE": 0.35, "optB86b-vdW": 0.4}, {"member": "Zn", "r²SCAN": 0.21, "PBEsol": 0.19, "RPBE": 0.16, "optB86b-vdW": 0.16}, {"member": "Ga", "note": "In its lowest form the guest has taken a host atom's site, and pushed that atom out.", "r²SCAN": 0.24, "PBEsol": 0.22, "RPBE": 0.3, "optB86b-vdW": 0.25}, {"member": "Ge", "note": "In its lowest form the guest has taken a host atom's site, and pushed that atom out.", "r²SCAN": 0.56, "PBEsol": 0.56, "RPBE": 0.57, "optB86b-vdW": 0.59}, {"member": "Nb", "note": "In its lowest form the guest has taken a host atom's site, and pushed that atom out. Its own record lists a doubt.", "r²SCAN": 0.23, "PBEsol": 0.42, "RPBE": 0.32, "optB86b-vdW": 0.35}, {"member": "Mo", "r²SCAN": 0.54, "PBEsol": 0.61, "RPBE": 0.56, "optB86b-vdW": 0.64}, {"member": "Ru", "r²SCAN": 1.01, "PBEsol": 0.94, "RPBE": 0.86, "optB86b-vdW": 0.93}, {"member": "Rh", "r²SCAN": 0.4, "PBEsol": 0.39, "RPBE": 0.35, "optB86b-vdW": 0.37}, {"member": "Pd", "r²SCAN": 0.2, "PBEsol": 0.2, "RPBE": 0.17, "optB86b-vdW": 0.18}, {"member": "Ag", "r²SCAN": 0.07, "PBEsol": 0.06, "RPBE": 0.06, "optB86b-vdW": 0.07}, {"member": "Cd", "note": "In its lowest form the guest has taken a host atom's site, and pushed that atom out.", "r²SCAN": 0.59, "PBEsol": 0.55, "RPBE": 0.62, "optB86b-vdW": 0.58}, {"member": "Sn", "note": "In its lowest form the guest has taken a host atom's site, and pushed that atom out.", "r²SCAN": 1.38, "PBEsol": 1.41, "RPBE": 1.34, "optB86b-vdW": 1.38}, {"member": "Sb", "note": "In its lowest form the guest has taken a host atom's site, and pushed that atom out. Its own record lists a doubt.", "r²SCAN": 1.6, "PBEsol": 1.63, "RPBE": 1.52, "optB86b-vdW": 1.61}, {"member": "Ta", "note": "In its lowest form the guest has taken a host atom's site, and pushed that atom out.", "r²SCAN": 0.57, "PBEsol": 0.72, "RPBE": 0.63, "optB86b-vdW": 0.65}, {"member": "W", "r²SCAN": 0.53, "PBEsol": 0.53, "RPBE": 0.51, "optB86b-vdW": 0.56}, {"member": "Re", "r²SCAN": 1.35, "PBEsol": 1.28, "RPBE": 1.23, "optB86b-vdW": 1.29}, {"member": "Os", "r²SCAN": 1.25, "PBEsol": 1.15, "RPBE": 1.09, "optB86b-vdW": 1.14}, {"member": "Ir", "r²SCAN": 0.64, "PBEsol": 0.59, "RPBE": 0.52, "optB86b-vdW": 0.58}, {"member": "Pt", "r²SCAN": 0.23, "PBEsol": 0.22, "RPBE": 0.19, "optB86b-vdW": 0.2}, {"member": "Au", "r²SCAN": 0.09, "PBEsol": 0.1, "RPBE": 0.09, "optB86b-vdW": 0.11}], "agreement": {"margin": 0.05, "PBEsol against r²SCAN": {"on_each_member's_sign": {"agree": 30, "disagree": 0}, "on_each_pair's_order": {"agree": 361, "disagree": 9, "too_close_to_tell": 65}, "mean_difference": 0.0287, "mean_absolute_difference_as_percent_of_the_mean_size": 11.7, "mean_absolute_difference_in_changes_between_members_as_percent_of_their_mean_size": 23.8}, "RPBE against r²SCAN": {"on_each_member's_sign": {"agree": 30, "disagree": 0}, "on_each_pair's_order": {"agree": 358, "disagree": 4, "too_close_to_tell": 73}, "mean_difference": -0.0163, "mean_absolute_difference_as_percent_of_the_mean_size": 10.4, "mean_absolute_difference_in_changes_between_members_as_percent_of_their_mean_size": 19.1}, "optB86b-vdW against r²SCAN": {"on_each_member's_sign": {"agree": 30, "disagree": 0}, "on_each_pair's_order": {"agree": 357, "disagree": 10, "too_close_to_tell": 68}, "mean_difference": 0.0153, "mean_absolute_difference_as_percent_of_the_mean_size": 12.0, "mean_absolute_difference_in_changes_between_members_as_percent_of_their_mean_size": 23.7}}}]}